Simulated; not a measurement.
{"formula": "TiMn3P2", "space_group": "C2/m", "property": "Bader charges", "method": {"name": "r²SCAN, with Bader's analysis of the density", "program": "our DFT code", "known_error": "In our tests on over 100 crystals, our DFT code's and VASP's mean charges of an element differed by 0.01 e in the median, and by about 0.3 e at most, in perchlorates, where our DFT code's match a calculation with all the electrons."}, "notes": ["Sites are numbered by element in the order of the structure's list, and are given only where an element's atoms differ by 0.05 e or more.", "A Bader charge is not an oxidation state: in a salt it's usually smaller, and in an alloy it also counts how the atoms share the space.", "Our own script averages the atoms' charges, and gives any maximum of the density on a bond between two like atoms of a non-metal or metalloid to those atoms.", "Electrons between the atoms, as in an electride, count as an atom's unless the density has a maximum there.", "The remaining notes are on the crystal's structure and ground state.", "r²SCAN can give a metal moments that are too large, or that the real one lacks, and can choose the wrong order."], "structure": {"cell": {"a": 15.372, "b": 3.453, "c": 9.162, "beta": 106.81}, "sites": [["Ti", "2a", 0, 0, 0], ["Ti", "4i", 0.1472, 0, 0.692], ["Mn", "2d", 0, 0.5, 0.5], ["Mn", "4i", 0.0437, 0, 0.3436], ["Mn", "4i", 0.2143, 0, 0.3981], ["Mn", "4i", 0.3208, 0, 0.034], ["Mn", "4i", 0.3846, 0, 0.7976], ["P", "4i", 0.2058, 0, 0.1489], ["P", "4i", 0.3598, 0, 0.5256], ["P", "4i", 0.4561, 0, 0.2078]], "relaxed_in": "r²SCAN", "starting_structure": "a guess, made by putting other elements into a known structure and scaling its cell"}, "values": {"mean_charges_e": {"Ti": 1.42, "Mn": 0.4, "P": -1.31}, "charges_of_unlike_sites_e": {"Ti1": 1.34, "Ti2": 1.46, "Mn1": 0.32, "Mn2": 0.35, "Mn3": 0.42, "Mn4": 0.52, "Mn5": 0.36, "P1": -1.29, "P2": -1.29, "P3": -1.36}, "mean_basin_volumes_Å3": {"Ti": 10.8, "Mn": 10.9, "P": 17.1}}, "ground_state": {"method": "r²SCAN", "program": "our DFT code", "energy_above_hull_meV_per_atom": 165, "magnetic_order": "ferrimagnetic"}, "run_times": {"this_property": ["Our DFT code, r²SCAN single point with Bader charges (18 atoms, 432 k-points, spin-polarised): 96 s on 16 vCPUs (AMD EPYC)."]}}